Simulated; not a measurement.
{"property": "nucleation of a metal on a surface: a small cluster, flat against heaped", "metal": "Ru", "atoms": 5, "substrate": "Rh(111)", "series": ["Ru clusters on Rh(111), by the number of atoms", "Clusters of 5 atoms on Rh(111), by the metal", "Clusters of 5 Ru atoms, by the substrate"], "slab": "The slab was cut from the bulk crystal, and its lowest 32 atoms are held. Its cell has 64 atoms.", "method": "Plane-wave PAW DFT, with a dipole correction, a 3×3 k-mesh and 0.15 eV of Gaussian smearing, from which the energies are extrapolated to none. PBEsol (cutoff 420 eV) chose the structures. r²SCAN+rVV10 (450 eV) and RPBE (420 eV) relaxed those again wherever they give a value, with no wider search. Each of these has its own lattice constant. In the DFT code each final energy had a search for lower electronic states with collinear spins, which doesn't try every magnetic order. There is no spin–orbit, zero-point or thermal term, and no vibrations were calculated. The free atom is in each method's lowest state, which needn't be the real atom's.", "search": "The learned potentials PET-MAD-S v1.6.0 and PET-OMat-S v1.0.0 (with D3) relaxed 200 random, grown and altered starts, and any that split or came within 4.3 Å of its periodic image was dropped. PBEsol at 420 eV on a 2×2 k-mesh shifted off Γ began to relax 17 of their low structures, and went on with 4, of which 2 had the full settings. A potential also chose some of the relaxations' steps, but every structure here ends on DFT's own forces (at most 0.06 eV/Å, or 0.08 in the other relaxed methods).", "definitions": "A cluster is heaped if an atom sits on top of others, or stands over 1.2 Å above one and clearly further from the slab, so an upright one counts. Any other is called flat, and can be tilted, puckered or even three-dimensional. Either may be a saddle. One under which a bond of the slab has parted counts apart, as reacted. Reactions, alloying and defects weren't searched for. But for their difference, the energies are of the lower of flat and heaped, and a positive binding is a gain.", "known_errors": "This method missed our own marks against measurements. In r²SCAN+rVV10, dimers' binding on metals had a median error of 47% (0.09 eV; always guessing the measured median gives 34%), too strong in 6 of 14, with the right sign in 10 of 11 changes over 0.1 eV. Lone atoms' binding, nearly all on metals, had a median error of 26% (0.53 eV; always guessing the measured median gives 15%), too strong in 21 of 26, with the right sign in 48 of 62 changes over 0.1 eV. Whether the flat cluster of six is the lower gave the observed wetting in 50 of 59 pairs, and wrongly said 'wets' in 9 and 'does not wet' in 0, while guessing that metals alone are wetted gets 50. No nitride, silica or passivated face was among these. A search of twice the effort from another seed, on 25 random pairs of this sort, ended over 0.1 eV lower for 8 of 129 structures and as much higher for 1 (by at most 1.2 eV, or 11% of that one's binding against free atoms). It found 6 forms that the first hadn't, and missed 3. With a denser mesh (and a metal one layer thicker) or a wider sheet, the binding per atom of 12 clusters of four against free atoms moved by at most 0.09 eV (2%). Heaped less flat moved by at most 0.11 eV (10% of its mean size), but for one case whose new search missed the lowest heap, by 2.0 eV.", "doubts": ["Some of these results are doubtful; see the notes after them."], "energies_eV": {"heaped less flat, for the whole cluster (positive if flat is lower)": {"PBEsol": 0.44, "r²SCAN+rVV10": 0.44, "RPBE": 0.18}, "binding per atom, against lone adatoms": {"PBEsol": 1.03, "r²SCAN+rVV10": 0.74, "RPBE": 0.8}, "binding of the last atom, against a lone adatom": {"PBEsol": 1.25, "r²SCAN+rVV10": 0.9, "RPBE": 0.91}, "energy per atom over the bulk metal": {"PBEsol": 1.39, "r²SCAN+rVV10": 1.34, "RPBE": 1.2}, "binding per atom, against free atoms": {"PBEsol": 6.38, "r²SCAN+rVV10": 5.33, "RPBE": 4.78}, "binding against two clusters, of 3 and 2 atoms": {"PBEsol": 1.79, "r²SCAN+rVV10": 1.62, "RPBE": 1.46}}, "agreement_on_the_sign": {"heaped less flat, for the whole cluster (positive if flat is lower)": "all 3 methods agree", "binding per atom, against lone adatoms": "all 3 methods agree"}, "structures_in_PBEsol": {"surface_cell_ang": [[10.69, 0.0], [5.35, 9.26]], "flat": {"shape": "planar", "raised_atoms": 0, "distances_between_neighbours_ang": [2.44, 2.44, 2.49, 2.49, 2.51, 2.51, 2.52], "each_atom's_nearest_in_the_slab_ang": ["Rh 2.49, Rh 2.51, Rh 2.65", "Rh 2.51, Rh 2.55, Rh 2.55", "Rh 2.51, Rh 2.52, Rh 2.55", "Rh 2.51, Rh 2.52, Rh 2.55", "Rh 2.49, Rh 2.51, Rh 2.64"], "heights_over_the_clean_slab's_highest_atom_but_H_ang": [2.05, 1.99, 1.99, 1.99, 2.05], "largest_move_of_a_slab_atom_but_H_ang": 0.12, "bader_charge_e": 0.48, "atoms'_Hirshfeld_moments_muB": [0.0, 0.0, 0.0, 0.0, 0.0], "moment_of_the_cell_muB": 0.0, "work_function_eV": 4.46, "binding_within_the_cluster_lifted_off_and_frozen_eV": 16.6, "binding_of_that_frozen_cluster_to_the_slab_eV": 15.31, "distance_to_its_periodic_image_ang": 5.7, "atoms_from_its_middle_ang": ["Ru -1.97 1.73 0.04", "Ru -0.77 -0.44 -0.02", "Ru 1.74 -0.45 -0.03", "Ru 0.48 1.73 -0.03", "Ru 0.52 -2.57 0.04"], "nearest_slab_atoms_ang": ["Rh 1.88 -2.07 -1.98", "Rh -0.85 2.67 -1.98", "Rh -2.25 0.26 -1.97", "Rh -0.90 -2.08 -1.97", "Rh 0.49 0.28 -2.07", "Rh 3.22 0.31 -1.92", "Rh 1.87 2.63 -1.92", "Rh 0.49 -4.35 -1.91", "Rh -3.52 2.60 -1.91"]}, "heaped": {"shape": "three-dimensional", "raised_atoms": 1, "distances_between_neighbours_ang": [2.38, 2.39, 2.41, 2.41, 2.47, 2.47, 2.48, 2.48], "each_atom's_nearest_in_the_slab_ang": ["Rh 2.47, Rh 2.58, Rh 2.68", "Rh 2.47, Rh 2.58, Rh 2.67", "Rh 2.48, Rh 2.60, Rh 2.68", "Rh 2.48, Rh 2.60, Rh 2.69", "Rh 4.18"], "heights_over_the_clean_slab's_highest_atom_but_H_ang": [2.03, 2.03, 2.07, 2.07, 3.85], "largest_move_of_a_slab_atom_but_H_ang": 0.12, "bader_charge_e": 0.57, "atoms'_Hirshfeld_moments_muB": [0.2, 0.2, 0.3, 0.3, 0.0], "moment_of_the_cell_muB": 1.2, "work_function_eV": 4.31, "binding_within_the_cluster_lifted_off_and_frozen_eV": 19.22, "binding_of_that_frozen_cluster_to_the_slab_eV": 12.25, "distance_to_its_periodic_image_ang": 7.5, "atoms_from_its_middle_ang": ["Ru -1.19 1.20 -0.38", "Ru 1.19 1.20 -0.38", "Ru 1.19 -1.21 -0.34", "Ru -1.19 -1.21 -0.34", "Ru 0.00 0.02 1.44"], "nearest_slab_atoms_ang": ["Rh 1.36 -0.03 -2.51", "Rh -1.37 -0.03 -2.51", "Rh 0.00 2.35 -2.36", "Rh 0.00 -2.34 -2.35", "Rh 2.68 2.32 -2.30", "Rh -2.69 2.32 -2.30", "Rh 2.66 -2.32 -2.29", "Rh -2.67 -2.32 -2.29"]}}, "lone_adatom": {"binding_against_the_free_atom_eV": {"PBEsol": 5.36, "r²SCAN+rVV10": 4.59, "RPBE": 3.98}, "in_PBEsol": {"each_atom's_nearest_in_the_slab_ang": ["Rh 2.36, Rh 2.36, Rh 2.37"], "heights_over_the_clean_slab's_highest_atom_but_H_ang": [1.73], "largest_move_of_a_slab_atom_but_H_ang": 0.14, "bader_charge_e": 0.18, "atoms'_Hirshfeld_moments_muB": [1.2], "moment_of_the_cell_muB": 2.0, "work_function_eV": 4.78}}, "free_atom's_unpaired_electrons": {"PBEsol": 4.0, "r²SCAN+rVV10": 4.0, "RPBE": 4.0}, "bulk_metal_cohesive_energy_eV": {"PBEsol": 7.77, "r²SCAN+rVV10": 6.67, "RPBE": 5.98}, "clean_slab_in_PBEsol": {"work_function_eV": 5.29}, "other_runs": "Those of the lone adatom, the clean slab and the other references are in this pair's record of two atoms, and each smaller cluster's in its own.", "notes_on_the_results": {"doubts": ["The clean slab is magnetic in r²SCAN+rVV10, which may be an artefact, and the energies there include whatever of that magnetism the metal quenches."]}, "run_times": ["search for a cluster's structures on the learned potential PET-MAD-S v1.6.0 (69 atoms): 331 s on 8 vCPUs (Intel Xeon).", "search for a cluster's structures on the learned potential PET-OMat-S v1.0.0 (69 atoms): 164 s on 8 vCPUs (AMD EPYC).", "PBEsol points of a first look at a cluster (first steps chosen on PET-MAD-S v1.6.0, corrected to them), in the DFT code, 11 runs (69 atoms): 191 to 595 s each on 8 vCPUs (AMD EPYC, Intel Xeon).", "PBEsol points of a first look at a cluster (first steps chosen on PET-OMat-S v1.0.0, corrected to them), in the DFT code, 6 runs (69 atoms): 217 to 398 s each on 8 vCPUs (AMD EPYC, Intel Xeon).", "PBEsol points that relax a cluster (first steps chosen on PET-MAD-S v1.6.0, corrected to them), in the DFT code, 2 runs (69 atoms): 63 to 135 s each on 8 vCPUs (Intel Xeon).", "PBEsol points that relax a cluster (first steps chosen on PET-OMat-S v1.0.0, corrected to them), in the DFT code (69 atoms): 106 s on 8 vCPUs (Intel Xeon).", "PBEsol points that relax a cluster, with the search for lower states (first steps chosen on PET-MAD-S v1.6.0, corrected to them), in the DFT code (69 atoms): 427 s on 16 vCPUs (AMD EPYC).", "PBEsol points that relax a cluster, with the search for lower states (first steps chosen on PET-OMat-S v1.0.0, corrected to them), in the DFT code (69 atoms): 697 s on 16 vCPUs (AMD EPYC).", "r²SCAN+rVV10 points that relax a cluster, with the search for lower states (first steps chosen on PET-MAD-S v1.6.0, corrected to them), in the DFT code (69 atoms): 1,781 s on 16 vCPUs (AMD EPYC).", "RPBE points that relax a cluster, with the search for lower states (first steps chosen on PET-MAD-S v1.6.0, corrected to them), in the DFT code (69 atoms): 1,500 s on 16 vCPUs (AMD EPYC).", "PBEsol single points of a cluster lifted off its slab, with the search for lower states, in the DFT code, 2 runs (5 atoms): 53 to 104 s each on 8 vCPUs (AMD EPYC).", "r²SCAN+rVV10 points that relax a cluster, with the search for lower states (first steps chosen on PET-OMat-S v1.0.0, corrected to them), in the DFT code (69 atoms): 533 s on 16 vCPUs (AMD EPYC).", "RPBE points that relax a cluster, with the search for lower states (first steps chosen on PET-OMat-S v1.0.0, corrected to them), in the DFT code (69 atoms): 557 s on 16 vCPUs (AMD EPYC)."]}